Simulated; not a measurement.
{"material": "Pnma Sb₂S₃(100) on F-43m ZrCoBi(110)", "family": "junctions of semiconductors and insulators", "design": {"substrate": "ZrCoBi", "film": "Sb2S3", "fit": 1}, "method": "One abrupt interface between two stoichiometric slabs in vacuum, at 0 K, with the film strained to the substrate. Indices are on the axes of each space group's standard setting. Each crystal was relaxed beforehand in r²SCAN+rVV10 in VASP. The learned potential PET-MAD ranked its faces and endings, and with D3 chose the arrangement, and but for magnetic metals and some other magnets set the film's thinning and inner displacements and each slab's far face, which DFT holds as they are. r²SCAN+rVV10 in our DFT code (PAW, 480 eV, dipole correction) relaxed up to 6 Å on each side of the interface, and the same atoms of each slab alone, for up to three pairs of endings. The values are those of the pair with the highest work of separation less the cost of its two cuts, which is the potential's less what the bare slabs gain in DFT. Band edges are those of the unstrained bulk crystals in HSE06, plus any spin–orbit shift from r²SCAN in VASP, lined up by the atoms' potentials in each slab's middle, and followed to the interface along any field there.", "check_against_measurements": {"summary": "The valence offsets were compared with published measurements on 103 pairs, whatever face was measured, and the conduction offsets on 40, many of them derived from measured gaps. They were 0.91 and 0.93 eV off (root mean square). Half of the valence offsets were within 0.38 eV, but 19 missed by over 1 eV, and the worst by 3.9 eV. Sorted afterwards, those with a face that is said to be made neutral by a partly filled plane, or with a warning of a field, did no better than predicting no change, and those with a gap of over 6 eV were about 1.2 eV off. The work and the dipole are unchecked. About a fifth of the library was added after this comparison: most of its magnets, ordered alloys and semimetals, every crystal of over 24 atoms, and those with Pr, Nd or a noble gas.", "properties": {"valence offset": {"bar": "missed, with a mean error in a change of 0.92 eV, against a bar of 0.35 and 1.76 for predicting no change", "least_change_taken_as_resolved": "0.95 eV"}, "conduction offset": {"bar": "missed, with a mean error in a change of 0.70 eV, against a bar of 0.35 and 1.42 for predicting no change", "least_change_taken_as_resolved": "0.95 eV"}}}, "known_limit": "Our DFT code often warns that a k-mesh, which is shifted off Γ, lacks the crystal's symmetry. For 107 bulk crystals with that warning, the HSE06 gaps were within 0.1 eV of VASP's. Its effect on the slabs is untested.", "warnings": ["Nothing tests how far the two crystals would react in time, or whether this interface could be grown. Other faces, endings or oxygen contents can give very different values."], "caution": "Some of these results are doubtful; see the notes after them.", "substrate": {"formula": "ZrCoBi", "space_group": "F-43m", "lattice_lengths_A": [6.167, 6.167, 6.167], "face": "(110)", "cells_in_the_ending": 1, "outer_planes_before_relaxing": "ZrCoBi, ZrCoBi at 2.2 Å", "on_the_relaxed_bare_face": "each element's outermost atom lies at a depth of 0.0 Å for Bi, 0.4 Å for Zr and 0.5 Å for Co", "hse06_gap_eV": 1.3, "r2scan_rvv10_gap_without_spin_orbit_coupling_eV": 1.14, "spin_orbit_coupling_included": true, "bare_ionisation_energy_eV": 4.5, "bare_electron_affinity_eV": 3.21}, "film": {"formula": "Sb2S3", "space_group": "Pnma", "lattice_lengths_A": [11.443, 3.839, 11.22], "face": "(100)", "cells_in_the_ending": 1, "outer_planes_before_relaxing": "S, SbS at 0.8 Å, SbS at 1.9 Å, SbS at 2.8 Å", "on_the_relaxed_bare_face": "each element's outermost atom lies at a depth of 0.0 Å for S and 0.8 Å for Sb", "note": "The lattice lengths are the unstrained crystal's, and the bare levels the strained film's.", "hse06_gap_eV": 1.78, "r2scan_rvv10_gap_without_spin_orbit_coupling_eV": 1.47, "spin_orbit_coupling_included": true, "bare_ionisation_energy_eV": 5.78, "bare_electron_affinity_eV": 3.99}, "fit": "2 cells of Sb₂S₃(100) on 3 of ZrCoBi(110), with [010] along [1-1-2], in 80.7 Å² and 179 atoms; the film is strained by −1.6% and −4.8% in the plane and +3.1% along its normal", "values": {"valence_offset_eV": -0.51, "conduction_offset_eV": -0.02, "work_of_separation_J_per_m2": 1.69, "shortest_distance_across_A": 2.23, "interface_dipole_eV": 0.77, "alignment": "between types I and II, as the two conduction edges are nearly level"}, "standard_errors": {}, "definitions": {"valence_offset_eV": "The film's valence edge less the substrate's.", "conduction_offset_eV": "The film's conduction edge less the substrate's.", "work_of_separation_J_per_m2": "The energy to part the interface into two relaxed slabs, with the film still strained.", "shortest_distance_across_A": "The shortest distance between an atom of the substrate and one of the film.", "interface_dipole_eV": "How far joining raises the film's levels against the substrate's, from where a common vacuum level puts them."}, "search": ["the learned potential PET-MAD, with D3's dispersion, relaxed 32 placings, and has a work of separation of 1.75 J/m² for this one", "ZrCoBi ends, before relaxing and in one cell of its face, in ZrCoBi, ZrCoBi at 2.2 Å", "Sb₂S₃ ends, before relaxing and in one cell of its face, in S, SbS at 0.8 Å, SbS at 1.9 Å, SbS at 2.8 Å"], "other_endings": [], "bonding": "shortest distance across 2.23 Å (S–Co, the film's atom first); contacts within 1.17 times their covalent radii and 0.7 Å of both atoms' shortest: S–Co 3.7 per nm² at 2.23–2.26 Å, S–Zr 5.0 per nm² at 2.55–2.60 Å, Sb–Co 1.2 per nm² at 2.68 Å, Sb–Zr 2.5 per nm² at 2.98–3.14 Å", "structure": {"cell_A": [[4.361, 6.167, 0.0], [-8.722, 6.167, 0.0], [0.0, 0.0, 60.48]], "symbols": "Zr Co Bi Zr Co Bi Zr Co Bi Zr Co Bi Zr Co Bi Zr Co Bi Zr Co Bi Zr Co Bi Zr Co Bi Zr Co Bi Zr Co Bi Zr Co Bi Zr Co Bi Zr Co Bi Zr Co Bi Zr Co Bi Zr Co Bi Zr Co Bi Zr Co Bi Zr Co Bi Zr Co Bi Zr Co Bi Zr Co Bi Zr Co Bi Zr Co Bi Zr Co Bi Zr Co Bi Zr Co Bi Zr Co Bi Zr Co Bi Zr Co Bi Zr Co Bi Zr Co Bi S Sb S S Sb Sb S S Sb S S Sb S S Sb Sb S S Sb S S Sb S S Sb Sb S S Sb S S Sb S S Sb Sb S S Sb S S Sb S S Sb Sb S S Sb S S Sb S S Sb Sb S S Sb S S Sb S S Sb Sb S S Sb S S Sb S S Sb Sb S S Sb S", "substrate_atoms": 99, "positions_from_the_learned_potential_A": [[-4.36, 6.14, 6.93], [-2.18, 10.78, 7.0], [-4.36, 9.21, 6.56], [-2.18, 9.27, 8.89], [-4.36, 7.67, 8.94], [-6.54, 6.2, 9.04], [-4.36, 6.15, 11.17], [-2.18, 10.79, 11.16], [-4.36, 9.24, 11.12], [-2.18, 9.25, 13.31], [-4.36, 7.71, 13.31], [-2.18, 6.17, 13.31], [-4.36, 12.33, 15.49], [-6.54, 4.63, 15.49], [-4.36, 9.25, 15.49], [-2.18, 9.25, 17.67], [-4.36, 7.71, 17.67], [-2.18, 6.17, 17.67], [-4.36, 6.17, 19.85], [-2.18, 10.79, 19.85], [-4.36, 9.25, 19.85], [-2.18, 9.25, 22.03], [-4.36, 7.71, 22.03], [-2.18, 6.17, 22.03], [-4.37, 6.15, 24.21], [-2.18, 10.79, 24.22], [-4.35, 9.24, 24.22], [-2.17, 9.27, 26.47], [-4.34, 7.68, 26.37], [-2.14, 6.2, 26.29], [-4.24, 6.2, 28.52], [-6.62, 4.77, 28.74], [-4.45, 9.23, 28.56], [-4.36, 12.3, 6.93], [2.18, 4.61, 7.0], [-0.0, 3.04, 6.56], [2.18, 3.11, 8.89], [-0.0, 1.5, 8.94], [2.18, 6.2, 9.04], [-4.36, 12.32, 11.17], [2.18, 4.62, 11.16], [-0.0, 3.07, 11.12], [-6.54, 9.25, 13.31], [0.0, 1.54, 13.31], [-6.54, 6.17, 13.31], [-0.0, 6.17, 15.49], [2.18, 4.63, 15.49], [0.0, 3.08, 15.49], [-6.54, 9.25, 17.67], [0.0, 1.54, 17.67], [-6.54, 6.17, 17.67], [0.0, 0.0, 19.85], [2.18, 4.63, 19.85], [-0.0, 3.08, 19.85], [-6.54, 9.25, 22.03], [0.0, 1.54, 22.03], [-6.54, 6.17, 22.03], [-4.34, 12.32, 24.2], [2.18, 4.61, 24.16], [-0.01, 3.07, 24.21], [2.15, 3.08, 26.37], [-0.02, 1.51, 26.4], [-6.55, 6.17, 26.41], [4.23, 6.23, 28.56], [2.17, 4.65, 28.37], [0.0, 3.11, 28.65], [-0.0, 6.14, 6.93], [-2.18, 4.61, 7.0], [-0.0, 9.21, 6.56], [-2.18, 3.11, 8.89], [-0.0, 7.67, 8.94], [-2.18, 6.2, 9.04], [0.0, 6.15, 11.17], [-2.18, 4.62, 11.16], [-0.0, 9.24, 11.12], [-2.18, 3.08, 13.31], [0.0, 7.71, 13.31], [2.18, 6.17, 13.31], [-4.36, 6.17, 15.49], [-2.18, 4.63, 15.49], [0.0, 9.25, 15.49], [-2.18, 3.08, 17.67], [-0.0, 7.71, 17.67], [2.18, 6.17, 17.67], [0.0, 6.17, 19.85], [-2.18, 4.63, 19.85], [0.0, 9.25, 19.85], [-2.18, 3.08, 22.03], [-0.0, 7.71, 22.03], [2.18, 6.17, 22.03], [0.0, 6.16, 24.17], [-2.18, 4.62, 24.17], [-0.01, 9.25, 24.22], [-2.18, 3.1, 26.43], [-0.01, 7.73, 26.39], [2.16, 6.19, 26.28], [0.07, 6.23, 28.58], [-2.12, 4.69, 28.43], [-4.32, 3.12, 28.65], [0.46, 5.98, 53.92], [0.23, 8.45, 53.14], [3.89, 5.86, 53.11], [-2.32, 7.94, 51.86], [1.85, 5.0, 51.92], [-2.9, 10.67, 51.03], [1.03, 7.88, 50.88], [-5.11, 9.92, 49.96], [-1.43, 7.3, 49.64], [-1.77, 9.86, 48.93], [1.5, 5.25, 47.91], [3.99, 5.81, 47.23], [0.39, 8.34, 46.96], [-4.41, 9.43, 45.99], [0.32, 6.08, 45.79], [-1.56, 9.74, 45.16], [3.17, 6.39, 44.96], [-1.62, 7.47, 44.0], [-5.24, 10.01, 43.72], [-2.74, 10.58, 43.05], [0.53, 5.95, 41.99], [0.21, 8.47, 41.33], [3.83, 5.95, 41.04], [-2.29, 7.94, 40.09], [1.72, 5.13, 39.87], [-2.94, 10.7, 39.26], [1.03, 7.9, 39.05], [-5.06, 9.89, 38.1], [-1.46, 7.36, 37.82], [-1.77, 9.88, 37.13], [1.73, 5.36, 35.99], [-3.78, 11.54, 35.05], [0.46, 8.56, 35.1], [-4.18, 9.3, 34.06], [0.63, 6.04, 33.89], [-1.17, 9.38, 33.21], [3.83, 6.34, 33.04], [2.17, 6.17, 30.08], [-5.19, 10.33, 31.95], [-2.63, 10.52, 30.88], [-1.72, 2.9, 53.92], [-1.95, 5.37, 53.14], [1.71, 2.78, 53.11], [-4.5, 4.86, 51.86], [-0.33, 1.91, 51.92], [-5.08, 7.58, 51.03], [-1.15, 4.8, 50.88], [-7.29, 6.84, 49.96], [-3.61, 4.21, 49.64], [-3.95, 6.78, 48.93], [-0.68, 2.17, 47.91], [1.81, 2.72, 47.23], [-1.79, 5.25, 46.96], [-6.59, 6.35, 45.99], [-1.86, 3.0, 45.79], [-3.74, 6.65, 45.16], [0.99, 3.3, 44.96], [-3.8, 4.39, 44.0], [-7.42, 6.93, 43.72], [-4.92, 7.49, 43.05], [-1.65, 2.86, 41.99], [-1.97, 5.38, 41.33], [1.65, 2.87, 41.04], [-4.47, 4.85, 40.09], [-0.46, 2.04, 39.87], [-5.12, 7.62, 39.26], [-1.15, 4.82, 39.05], [-7.24, 6.8, 38.1], [-3.64, 4.28, 37.82], [-3.95, 6.79, 37.13], [-0.63, 2.41, 36.15], [1.72, 2.92, 35.49], [-1.74, 5.56, 34.6], [-5.72, 5.47, 34.15], [-1.69, 3.12, 34.04], [-3.75, 6.31, 32.0], [1.07, 3.49, 33.12], [-3.6, 3.89, 31.8], [-6.38, 6.76, 30.53], [-2.13, 6.33, 29.98]], "relaxed_positions_A": [[-4.36, 6.14, 6.93], [-2.18, 10.78, 7.0], [-4.36, 9.21, 6.56], [-2.18, 9.27, 8.89], [-4.36, 7.67, 8.94], [-6.54, 6.2, 9.04], [-4.36, 6.15, 11.17], [-2.18, 10.79, 11.16], [-4.36, 9.24, 11.12], [-2.18, 9.25, 13.31], [-4.36, 7.71, 13.31], [-2.18, 6.17, 13.31], [-4.36, 12.33, 15.49], [-6.54, 4.63, 15.49], [-4.36, 9.25, 15.49], [-2.18, 9.25, 17.67], [-4.36, 7.71, 17.67], [-2.18, 6.17, 17.67], [-4.36, 6.17, 19.85], [-2.18, 10.79, 19.85], [-4.36, 9.25, 19.85], [-2.18, 9.25, 22.03], [-4.36, 7.71, 22.03], [-2.18, 6.17, 22.03], [-4.36, 6.16, 24.22], [-2.17, 10.79, 24.24], [-4.35, 9.24, 24.22], [-2.15, 9.26, 26.45], [-4.32, 7.69, 26.39], [-2.12, 6.18, 26.32], [-4.23, 6.21, 28.52], [-6.62, 4.78, 28.74], [-4.42, 9.25, 28.55], [-4.36, 12.3, 6.93], [2.18, 4.61, 7.0], [-0.0, 3.04, 6.56], [2.18, 3.11, 8.89], [-0.0, 1.5, 8.94], [2.18, 6.2, 9.04], [-4.36, 12.32, 11.17], [2.18, 4.62, 11.16], [-0.0, 3.07, 11.12], [-6.54, 9.25, 13.31], [0.0, 1.54, 13.31], [-6.54, 6.17, 13.31], [0.0, 6.17, 15.49], [2.18, 4.63, 15.49], [0.0, 3.08, 15.49], [-6.54, 9.25, 17.67], [0.0, 1.54, 17.67], [-6.54, 6.17, 17.67], [0.0, 0.0, 19.85], [2.18, 4.63, 19.85], [0.0, 3.08, 19.85], [-6.54, 9.25, 22.03], [0.0, 1.54, 22.03], [-6.54, 6.17, 22.03], [-4.35, 12.32, 24.21], [2.18, 4.62, 24.19], [-0.02, 3.07, 24.21], [2.15, 3.06, 26.36], [-0.01, 1.51, 26.43], [-6.55, 6.16, 26.43], [4.25, 6.25, 28.6], [2.2, 4.64, 28.44], [0.01, 3.2, 28.63], [-0.0, 6.14, 6.93], [-2.18, 4.61, 7.0], [-0.0, 9.21, 6.56], [-2.18, 3.11, 8.89], [-0.0, 7.67, 8.94], [-2.18, 6.2, 9.04], [0.0, 6.15, 11.17], [-2.18, 4.62, 11.16], [-0.0, 9.24, 11.12], [-2.18, 3.08, 13.31], [0.0, 7.71, 13.31], [2.18, 6.17, 13.31], [-4.36, 6.17, 15.49], [-2.18, 4.63, 15.49], [0.0, 9.25, 15.49], [-2.18, 3.08, 17.67], [0.0, 7.71, 17.67], [2.18, 6.17, 17.67], [0.0, 6.17, 19.85], [-2.18, 4.63, 19.85], [0.0, 9.25, 19.85], [-2.18, 3.08, 22.03], [0.0, 7.71, 22.03], [2.18, 6.17, 22.03], [0.01, 6.16, 24.17], [-2.18, 4.62, 24.19], [0.0, 9.24, 24.23], [-2.18, 3.08, 26.43], [0.01, 7.72, 26.42], [2.16, 6.17, 26.32], [0.07, 6.32, 28.64], [-2.13, 4.69, 28.46], [-4.33, 3.14, 28.7], [0.41, 5.96, 53.97], [0.19, 8.42, 53.19], [3.85, 5.84, 53.16], [-2.36, 7.92, 51.91], [1.81, 4.97, 51.97], [-2.95, 10.64, 51.08], [0.99, 7.86, 50.94], [-5.15, 9.89, 50.01], [-1.47, 7.27, 49.7], [-1.81, 9.83, 48.98], [1.46, 5.22, 47.96], [3.95, 5.78, 47.28], [0.35, 8.31, 47.01], [-4.45, 9.4, 46.04], [0.28, 6.05, 45.84], [-1.6, 9.71, 45.21], [3.13, 6.36, 45.01], [-1.66, 7.44, 44.05], [-5.28, 9.98, 43.77], [-2.78, 10.55, 43.1], [0.48, 5.92, 42.04], [0.16, 8.44, 41.38], [3.79, 5.93, 41.1], [-2.33, 7.91, 40.14], [1.68, 5.1, 39.92], [-2.99, 10.67, 39.31], [0.99, 7.88, 39.1], [-5.11, 9.86, 38.15], [-1.5, 7.33, 37.87], [-1.81, 9.85, 37.19], [1.69, 5.39, 36.05], [-3.85, 11.51, 35.1], [0.4, 8.56, 35.15], [-4.2, 9.28, 34.09], [0.58, 6.05, 33.95], [-1.22, 9.43, 33.22], [3.77, 6.33, 33.08], [2.2, 6.17, 30.1], [-5.23, 10.33, 31.95], [-2.68, 10.61, 30.9], [-1.77, 2.87, 53.97], [-1.99, 5.34, 53.19], [1.67, 2.75, 53.16], [-4.54, 4.83, 51.91], [-0.37, 1.89, 51.97], [-5.13, 7.56, 51.08], [-1.19, 4.77, 50.94], [-7.33, 6.81, 50.01], [-3.65, 4.19, 49.7], [-3.99, 6.75, 48.98], [-0.72, 2.14, 47.96], [1.77, 2.7, 47.28], [-1.83, 5.23, 47.01], [-6.63, 6.32, 46.04], [-1.9, 2.97, 45.84], [-3.78, 6.63, 45.21], [0.95, 3.28, 45.01], [-3.84, 4.36, 44.05], [-7.46, 6.9, 43.77], [-4.96, 7.47, 43.1], [-1.7, 2.84, 42.04], [-2.02, 5.36, 41.38], [1.61, 2.84, 41.1], [-4.51, 4.83, 40.14], [-0.5, 2.02, 39.92], [-5.17, 7.59, 39.31], [-1.19, 4.79, 39.1], [-7.29, 6.78, 38.15], [-3.68, 4.25, 37.87], [-4.0, 6.77, 37.19], [-0.64, 2.36, 36.18], [1.7, 2.95, 35.53], [-1.76, 5.55, 34.69], [-5.79, 5.48, 34.18], [-1.73, 3.12, 34.09], [-3.73, 6.37, 32.01], [1.04, 3.5, 33.18], [-3.63, 3.96, 31.86], [-6.39, 6.79, 30.49], [-2.15, 6.31, 30.0]], "largest_force_eV_per_A": 0.042}, "notes_on_the_results": {"warnings": ["Alone, the slab of ZrCoBi has states deep in its gap, as a face that isn't fully reconstructed does. Its bare levels, the dipole and the work may therefore be far from a real surface's, and so may the line-up where the crystals hardly bond.", "The joined cell has rearranged, moving an atom of S in Sb₂S₃ by 4.6 Å, and another search could end elsewhere.", "The crystals have begun to react or mix, and the values include that. These atoms have lost at least half of their shortest bonds to their own crystal, and are bonded to the other: 2 S of Sb₂S₃ (from Sb to Co) and 1 Sb of Sb₂S₃ (from S to Co)."]}, "run_times": ["structure search with the learned potential PET-MAD and D3 (179 atoms): 443 s on 16 vCPUs (AMD EPYC).", "r²SCAN+rVV10 potentials and edges of a bulk crystal in our DFT code, 2 runs (3 to 20 atoms): 6 s each on 16 vCPUs (AMD EPYC).", "HSE06 band edges of a bulk crystal in our DFT code, 2 runs (3 to 20 atoms): 12 to 18 s each on 16 vCPUs (AMD EPYC, Intel Xeon).", "r²SCAN+rVV10 relaxation of a slab in our DFT code, 3 runs (80 to 179 atoms): 93 to 1,539 s each on 16 vCPUs (AMD EPYC, Intel Xeon).", "r²SCAN+rVV10 single point of a slab in our DFT code, 3 runs (80 to 179 atoms): 44 to 655 s each on 16 vCPUs (AMD EPYC, Intel Xeon)."]}